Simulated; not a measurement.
{"property": "ideal tensile strength", "host": "BeTe", "host_structure": "zinc-blende", "load": "tension along [1 1 0]", "series": ["Ideal strengths of zinc-blende BeTe", "The ideal strength of zinc-blende crystals in tension along [1 1 0]"], "definition": "The crystal is stretched along [1 1 0], which is z, with its atoms and the other five stresses relaxed. The x axis is along [0 0 1]. The ideal strength is the first peak of the true stress against the engineering strain, along a path that keeps the cell's periodicity and the symmetry that the load leaves. It is an upper bound for a crystal with no defects, and real ones usually fail far below it.", "method": "r²SCAN, PBEsol and RPBE each relaxed the crystal and followed its own path, in VASP 6.6.1 (a patched build), in a cell of 2 atoms with 5,832 k-points and Gaussian smearing of 0.1 eV. All values are from plane waves to 600 eV and the PAW datasets Be and Te (but Te_GW in HSE06). Stresses were corrected for the basis's Pulay stress. An optimiser of ours relaxed whatever the load's symmetry leaves free, until what was left should change the stress by about 1% or 0.02 GPa, though a point, even the peak, can be some 6% high where the crystal is about to give way. The highest point was then nudged, within that symmetry, and relaxed again more tightly. A fall of under 2% or 0.03 GPa isn't counted as a peak. The peak is the highest calculated point, so its strain can be off by half a step, and its stress can be about 2% low. HSE06 is a single point at r²SCAN's peak, on 125 k-points. Its stress is the slope of its energy along that path, with r²SCAN's change to the finer mesh added, so it only estimates its own peak. The runs had no spin. r²SCAN's path was tested near its highest stress, and further back if it was unstable there. The test took the phonons by finite displacements (Phonopy), at the 16 wavevectors of a supercell of 32 atoms with 64 k-points, and long waves in every direction from the elastic constants under that stress. It misses instabilities at other wavevectors, and any that has healed by that strain. Wavevectors are in the conventional cell's reciprocal vectors. Gaps are those on the k-mesh. There is no spin–orbit coupling, zero-point motion or temperature.", "known_errors": "On the cases calculated so far, the main method missed its check against published measurements, most of them taken from abstracts or at second hand: the limit in tension should be at least the strength of the best whiskers, nanowires and sheets, and was 2.4 times that at the median of 31 axes. But it was over 10% below in 5, mostly fcc metals along [1 1 0], whose measurements are themselves doubtful. Over all, the order was right in 84% of the pairs whose measurements differ by over 30%. In a sample of cases, a finer k-mesh with less smearing moved most peaks by under 1%, but several metals' by up to 7%. Where a curve pauses, the mesh can also decide whether that pause counts as the first peak, and so change the value severalfold. Single points in a second code, our DFT code, on the same structures gave most peak stresses within 2%, and all over 1 GPa within 6%. Where PBEsol's peak was estimated in the same way as HSE06's, as a test, it missed that functional's own by 1% at the median, but by over 10% in a few cases.", "peak_stress_GPa": {"r2SCAN": 11.7, "PBEsol": 12.1, "RPBE": 10.7, "HSE06": 12.3}, "agreement": "The methods span 1.6 GPa, or 14% of their mean size.", "strain_at_the_peak_percent": {"r2SCAN": 25.0, "PBEsol": 27.5, "RPBE": 25.0}, "how_the_path_ends": {"r2SCAN, PBEsol and RPBE": "The stress passes through a smooth peak."}, "earlier_instability": "In r²SCAN no tested phonon or long wave is clearly unstable at a strain of 20.0%, where the stress is 96% of its highest.", "peak_stress_over_modulus_under_this_load_r2SCAN": 0.109, "unstrained_crystal": {"space_group": "F-43m (216)", "conventional_cell_to_which_the_indices_refer": {"r2SCAN": {"a_ang": 5.663}, "PBEsol": {"a_ang": 5.612}, "RPBE": {"a_ang": 5.72}}, "modulus_under_this_load_from_the_elastic_constants_r2SCAN_GPa": 107, "the_same_from_a_parabola_through_the_path's_first_three_points_r2SCAN_GPa": 106, "structure_r2SCAN": {"cell_ang": [[2.831, -2.002, 2.002], [2.831, 2.002, 2.002], [0.0, 0.0, 4.004]], "atoms_ang": ["Be 0.000 0.000 0.000", "Te 1.416 0.000 2.002"]}}, "path_r2SCAN": {"columns": ["strain_percent", "stress_GPa", "energy_meV_per_atom", "volume_change_percent", "strain_along_x_percent", "strain_along_y_percent", "the_Be–Te_bond_that_stretches_most_ang", "gap_eV"], "rows": ["0.0 | 0.0 | 0.0 | 0.0 | 0.0 | 0.0 | 2.452 | 2.38", "1.0 | 1.04 | 0.7 | 0.6 | -0.4 | 0.0 | 2.462 | 2.31", "2.5 | 2.48 | 4.5 | 1.5 | -0.9 | -0.1 | 2.477 | 2.2", "5.0 | 4.59 | 16.9 | 2.8 | -1.9 | -0.1 | 2.503 | 1.99", "7.5 | 6.38 | 35.9 | 4.1 | -3.0 | -0.2 | 2.532 | 1.79", "10.0 | 7.87 | 60.3 | 5.4 | -4.0 | -0.2 | 2.562 | 1.61", "12.5 | 9.09 | 89.0 | 6.6 | -5.1 | -0.2 | 2.593 | 1.46", "15.0 | 10.0 | 121.0 | 7.7 | -6.1 | -0.2 | 2.626 | 1.35", "17.5 | 10.8 | 155.3 | 8.8 | -7.2 | -0.2 | 2.66 | 1.26", "20.0 | 11.3 | 191.3 | 9.8 | -8.3 | -0.2 | 2.696 | 1.2", "22.5 | 11.6 | 228.1 | 10.8 | -9.3 | -0.2 | 2.733 | 1.09", "25.0 | 11.7 | 265.2 | 11.8 | -10.4 | -0.2 | 2.771 | 0.94", "27.5 | 11.7 | 301.9 | 12.7 | -11.4 | -0.2 | 2.809 | 0.82", "30.0 | 11.5 | 337.9 | 13.5 | -12.5 | -0.3 | 2.848 | 0.74", "32.5 | 11.2 | 372.9 | 14.3 | -13.5 | -0.3 | 2.888 | 0.7"]}, "tests_of_stability_r2SCAN": {"columns": ["strain_percent", "lowest_phonon", "stiffness_of_the_softest_long_wave_GPa"], "rows": ["20.0 | 2.03 THz at q = (0, 0.5, -0.5) | 6.4"]}, "path_PBEsol_strain_percent_and_stress_GPa": "0.0 0.0; 1.0 1.01; 2.5 2.42; 5.0 4.49; 7.5 6.27; 10.0 7.77; 12.5 9.01; 15.0 10.0; 17.5 10.8; 20.0 11.4; 22.5 11.8; 25.0 12.0; 27.5 12.1; 30.0 12.1; 32.5 11.9; 35.0 11.7", "path_RPBE_strain_percent_and_stress_GPa": "0.0 0.0; 1.0 0.95; 2.5 2.26; 5.0 4.22; 7.5 5.86; 10.0 7.24; 12.5 8.34; 15.0 9.22; 17.5 9.87; 20.0 10.3; 22.5 10.6; 25.0 10.7; 27.5 10.7; 30.0 10.5", "at_the_highest_stress_r2SCAN": {"space_group": "Imm2 (44)", "stresses_xx_yy_zz_yz_xz_xy_GPa_tension_positive": [0.0, -0.01, 11.7, 0.0, 0.0, 0.0], "bonds_in_the_cell_with_their_lengths_unstrained_and_here_ang": ["2 Be–Te: 2.45 to 2.77", "2 Be–Te: 2.45 to 2.41"], "structure": {"cell_ang": [[2.538, -1.997, 2.503], [2.538, 1.997, 2.503], [0.0, 0.0, 5.005]], "atoms_ang": ["Be 0.040 0.000 0.000", "Te 1.229 0.000 2.503"]}}, "gaps_there_on_HSE06's_mesh_eV": {"HSE06": 1.57, "r2SCAN": 1.26}, "run_times": ["r²SCAN relaxation of the crystal, in VASP (2 atoms): 111 s on 16 vCPUs (AMD EPYC).", "r²SCAN relaxations along the path, in VASP (2 atoms): 1,217 s on 16 vCPUs (Intel Xeon).", "HSE06 single point at the peak, in VASP (2 atoms): 91 s on 32 vCPUs (AMD EPYC).", "r²SCAN single point at the peak, in VASP (2 atoms): 24 s on 16 vCPUs (AMD EPYC).", "r²SCAN phonons and stiffness of the unstrained crystal, in VASP (32 atoms): 1,080 s on 32 vCPUs (AMD EPYC).", "r²SCAN phonons and stiffness of the strained crystal, in VASP (32 atoms): 1,414 s on 32 vCPUs (Intel Xeon).", "PBEsol relaxation of the crystal, in VASP (2 atoms): 20 s on 16 vCPUs (Intel Xeon).", "PBEsol relaxations along the path, in VASP (2 atoms): 422 s on 16 vCPUs (AMD EPYC).", "RPBE relaxation of the crystal, in VASP (2 atoms): 37 s on 16 vCPUs (AMD EPYC).", "RPBE relaxations along the path, in VASP (2 atoms): 339 s on 16 vCPUs (Intel Xeon)."]}